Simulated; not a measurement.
{"material": "Pnma SnS(100) on F-43m ZnTe(110)", "family": "junctions of semiconductors and insulators", "design": {"substrate": "ZnTe", "film": "SnS", "fit": 1}, "method": "One abrupt interface between two stoichiometric slabs in vacuum, at 0 K, with the film strained to the substrate. Indices are on the axes of each space group's standard setting. Each crystal was relaxed beforehand in r²SCAN+rVV10 in VASP. The learned potential PET-MAD ranked its faces and endings, and with D3 chose the arrangement, and but for magnetic metals and some other magnets set the film's thinning and inner displacements and each slab's far face, which DFT holds as they are. r²SCAN+rVV10 in our DFT code (PAW, 480 eV, dipole correction) relaxed up to 6 Å on each side of the interface, and the same atoms of each slab alone, for up to three pairs of endings. The values are those of the pair with the highest work of separation less the cost of its two cuts, which is the potential's less what the bare slabs gain in DFT. Band edges are those of the unstrained bulk crystals in HSE06, plus any spin–orbit shift, lined up by the atoms' potentials in each slab's middle, and followed to the interface along any field there. The spin–orbit shifts of ZnTe and SnS are from r²SCAN in VASP.", "check_against_measurements": {"summary": "The valence offsets were compared with published measurements on 103 pairs, whatever face was measured, and the conduction offsets on 40, many of them derived from measured gaps. They were 0.91 and 0.93 eV off (root mean square). Half of the valence offsets were within 0.38 eV, but 19 missed by over 1 eV, and the worst by 3.9 eV. Sorted afterwards, those with a face that is said to be made neutral by a partly filled plane, or with a warning of a field, did no better than predicting no change, and those with a gap of over 6 eV were about 1.2 eV off. The work and the dipole are unchecked. About a fifth of the library was added after this comparison: most of its magnets, ordered alloys and semimetals, every crystal of over 24 atoms, and those with Pr, Nd or a noble gas.", "properties": {"valence offset": {"bar": "missed, with a mean error in a change of 0.92 eV, against a bar of 0.35 and 1.76 for predicting no change", "least_change_taken_as_resolved": "0.95 eV"}, "conduction offset": {"bar": "missed, with a mean error in a change of 0.70 eV, against a bar of 0.35 and 1.42 for predicting no change", "least_change_taken_as_resolved": "0.95 eV"}}}, "known_limit": "Our DFT code often warns that a k-mesh, which is shifted off Γ, lacks the crystal's symmetry. For 107 bulk crystals with that warning, the HSE06 gaps were within 0.1 eV of VASP's. Its effect on the slabs is untested.", "warnings": ["Nothing tests how far the two crystals would react in time, or whether this interface could be grown. Other faces, endings or oxygen contents can give very different values."], "caution": "Some of these results are doubtful; see the notes after them.", "substrate": {"formula": "ZnTe", "space_group": "F-43m", "lattice_lengths_A": [6.085, 6.085, 6.085], "face": "(110)", "cells_in_the_ending": 1, "outer_planes_before_relaxing": "ZnTe, ZnTe at 2.2 Å", "on_the_relaxed_bare_face": "each element's outermost atom lies at a depth of 0.0 Å for Te and 0.7 Å for Zn", "hse06_gap_eV": 2.03, "r2scan_rvv10_gap_without_spin_orbit_coupling_eV": 1.83, "spin_orbit_coupling_included": true, "bare_ionisation_energy_eV": 5.37, "bare_electron_affinity_eV": 3.34}, "film": {"formula": "SnS", "space_group": "Pnma", "lattice_lengths_A": [11.164, 3.962, 4.426], "face": "(100)", "cells_in_the_ending": 1, "outer_planes_before_relaxing": "Sn, S at 0.3 Å, S at 2.6 Å, Sn at 2.9 Å", "on_the_relaxed_bare_face": "each element's outermost atom lies at a depth of 0.0 Å for Sn and 0.3 Å for S", "note": "The lattice lengths are the unstrained crystal's, and the bare levels the strained film's.", "hse06_gap_eV": 1.13, "r2scan_rvv10_gap_without_spin_orbit_coupling_eV": 1.05, "spin_orbit_coupling_included": true, "bare_ionisation_energy_eV": 4.68, "bare_electron_affinity_eV": 3.55}, "fit": "3 cells of SnS(100) on 2 of ZnTe(110), with [001] along [1-10], in 52.4 Å² and 84 atoms; the film is strained by +2.4% and −2.8% in the plane and +0.5% along its normal", "values": {"valence_offset_eV": 0.59, "conduction_offset_eV": -0.32, "work_of_separation_J_per_m2": 0.26, "shortest_distance_across_A": 3.53, "interface_dipole_eV": -0.1, "alignment": "straddling (type I), with the lower conduction edge in SnS and the higher valence edge in SnS"}, "standard_errors": {}, "definitions": {"valence_offset_eV": "The film's valence edge less the substrate's.", "conduction_offset_eV": "The film's conduction edge less the substrate's.", "work_of_separation_J_per_m2": "The energy to part the interface into two relaxed slabs, with the film still strained.", "shortest_distance_across_A": "The shortest distance between an atom of the substrate and one of the film.", "interface_dipole_eV": "How far joining raises the film's levels against the substrate's, from where a common vacuum level puts them."}, "search": ["the learned potential PET-MAD, with D3's dispersion, relaxed 32 placings, and has a work of separation of 0.27 J/m² for this one", "ZnTe ends, before relaxing and in one cell of its face, in ZnTe, ZnTe at 2.2 Å", "SnS ends, before relaxing and in one cell of its face, in Sn, S at 0.3 Å, S at 2.6 Å, Sn at 2.9 Å"], "other_endings": [], "bonding": "shortest distance across 3.53 Å (S–Te, the film's atom first); contacts within 1.17 times their covalent radii and 0.7 Å of both atoms' shortest: none", "structure": {"cell_A": [[4.303, 0.0, 0.0], [0.0, 12.171, 0.0], [0.0, 0.0, 53.76]], "symbols": "Zn Te Zn Te Zn Te Zn Te Zn Te Zn Te Zn Te Zn Te Zn Te Zn Te Zn Te Zn Te Zn Te Zn Te Zn Te Zn Te Zn Te Zn Te Sn S S Sn Sn S S Sn Sn S S Sn Sn S S Sn Sn S S Sn Sn S S Sn Sn S S Sn Sn S S Sn Sn S S Sn Sn S S Sn Sn S S Sn Sn S S Sn", "substrate_atoms": 36, "positions_from_the_learned_potential_A": [[4.3, 11.7, 7.4], [2.15, 4.4, 6.67], [2.15, 3.06, 8.93], [4.3, 1.53, 9.03], [0.0, 6.07, 11.18], [2.15, 4.55, 11.14], [2.15, 3.04, 13.3], [0.0, 1.52, 13.3], [0.0, 0.0, 15.45], [2.15, 4.56, 15.45], [2.15, 3.04, 17.61], [0.0, 1.52, 17.61], [4.3, 0.02, 19.75], [2.15, 4.53, 19.78], [2.15, 3.05, 21.97], [4.3, 1.51, 21.94], [4.3, 11.74, 23.66], [2.16, 4.47, 24.19], [4.3, 5.62, 7.4], [2.15, 10.49, 6.67], [2.15, 9.14, 8.93], [4.3, 7.61, 9.03], [0.0, 12.16, 11.18], [2.15, 10.63, 11.14], [2.15, 9.13, 13.3], [0.0, 7.61, 13.3], [0.0, 6.09, 15.45], [2.15, 10.65, 15.45], [2.15, 9.13, 17.61], [0.0, 7.61, 17.61], [0.0, 6.06, 19.72], [2.15, 10.67, 19.75], [2.15, 9.17, 21.9], [4.3, 7.64, 21.83], [0.01, 5.73, 23.53], [2.15, 10.44, 24.19], [3.92, 6.17, 47.09], [2.19, 4.14, 46.74], [0.03, 6.17, 44.53], [1.75, 4.14, 44.2], [2.67, 6.16, 41.47], [0.07, 4.14, 41.12], [2.22, 6.17, 38.88], [0.52, 4.14, 38.54], [3.81, 6.15, 35.86], [2.1, 4.12, 35.52], [4.26, 6.15, 33.28], [1.66, 4.13, 32.93], [2.59, 6.15, 30.2], [0.0, 4.11, 29.9], [2.16, 6.14, 27.65], [0.42, 4.11, 27.31], [3.92, 10.22, 47.09], [2.19, 8.2, 46.74], [0.03, 10.22, 44.53], [1.75, 8.19, 44.2], [2.67, 10.22, 41.47], [0.07, 8.2, 41.12], [2.22, 10.23, 38.88], [0.52, 8.19, 38.54], [3.81, 10.21, 35.86], [2.1, 8.17, 35.52], [4.26, 10.2, 33.28], [1.66, 8.18, 32.93], [2.58, 10.21, 30.25], [4.3, 8.18, 29.84], [2.16, 10.23, 27.72], [0.46, 8.19, 27.27], [3.92, 2.11, 47.09], [2.19, 0.08, 46.74], [0.03, 2.11, 44.53], [1.75, 0.08, 44.2], [2.67, 2.1, 41.47], [0.07, 0.09, 41.12], [2.22, 2.12, 38.88], [0.52, 0.08, 38.54], [3.81, 2.1, 35.86], [2.1, 0.06, 35.52], [4.26, 2.09, 33.28], [1.66, 0.07, 32.93], [2.58, 2.1, 30.19], [4.29, 0.06, 29.86], [2.16, 2.07, 27.63], [0.44, 0.06, 27.3]], "relaxed_positions_A": [[4.3, 11.7, 7.4], [2.15, 4.4, 6.67], [2.15, 3.06, 8.93], [4.3, 1.53, 9.03], [0.0, 6.07, 11.18], [2.15, 4.55, 11.14], [2.15, 3.04, 13.3], [0.0, 1.52, 13.3], [0.0, 0.0, 15.45], [2.15, 4.56, 15.45], [2.15, 3.04, 17.61], [0.0, 1.52, 17.61], [4.31, 0.02, 19.76], [2.16, 4.53, 19.78], [2.16, 3.05, 22.0], [4.31, 1.51, 21.95], [4.32, 11.73, 23.67], [2.18, 4.48, 24.21], [4.3, 5.62, 7.4], [2.15, 10.49, 6.67], [2.15, 9.14, 8.93], [4.3, 7.61, 9.03], [0.0, 12.16, 11.18], [2.15, 10.63, 11.14], [2.15, 9.13, 13.3], [0.0, 7.61, 13.3], [0.0, 6.09, 15.45], [2.15, 10.65, 15.45], [2.15, 9.13, 17.61], [0.0, 7.61, 17.61], [0.0, 6.05, 19.72], [2.16, 10.66, 19.75], [2.16, 9.17, 21.92], [4.31, 7.64, 21.83], [0.03, 5.71, 23.52], [2.17, 10.42, 24.2], [3.89, 6.17, 47.1], [2.16, 4.14, 46.75], [-0.01, 6.17, 44.53], [1.71, 4.14, 44.2], [2.63, 6.16, 41.47], [0.03, 4.15, 41.13], [2.18, 6.18, 38.89], [0.48, 4.14, 38.54], [3.77, 6.16, 35.87], [2.07, 4.12, 35.52], [4.22, 6.15, 33.28], [1.62, 4.13, 32.94], [2.58, 6.16, 30.22], [-0.01, 4.12, 29.9], [2.14, 6.16, 27.66], [0.4, 4.12, 27.33], [3.89, 10.23, 47.1], [2.16, 8.2, 46.75], [-0.01, 10.23, 44.53], [1.71, 8.2, 44.2], [2.63, 10.22, 41.47], [0.03, 8.2, 41.13], [2.18, 10.23, 38.89], [0.48, 8.2, 38.54], [3.77, 10.21, 35.87], [2.07, 8.18, 35.52], [4.22, 10.21, 33.28], [1.62, 8.19, 32.94], [2.58, 10.21, 30.26], [4.29, 8.19, 29.83], [2.14, 10.22, 27.72], [0.44, 8.19, 27.28], [3.89, 2.11, 47.1], [2.16, 0.09, 46.75], [-0.01, 2.11, 44.53], [1.71, 0.08, 44.2], [2.63, 2.11, 41.47], [0.03, 0.09, 41.13], [2.18, 2.12, 38.89], [0.48, 0.08, 38.54], [3.77, 2.1, 35.87], [2.07, 0.06, 35.52], [4.22, 2.09, 33.28], [1.62, 0.07, 32.94], [2.57, 2.09, 30.21], [4.28, 0.07, 29.84], [2.14, 2.09, 27.64], [0.43, 0.07, 27.3]], "largest_force_eV_per_A": 0.038}, "notes_on_the_results": {"warnings": ["The comparison with measurements had no search of the whole zone, and took every spin–orbit shift from r²SCAN, so it doesn't test how the edges of SnS are found here."]}, "run_times": ["structure search with the learned potential PET-MAD and D3 (84 atoms): 134 s on 16 vCPUs (AMD EPYC).", "r²SCAN+rVV10 potentials and edges of a bulk crystal in our DFT code, 2 runs (2 to 8 atoms): 4 to 8 s each on 16 vCPUs (AMD EPYC, Intel Xeon).", "HSE06 band edges of a bulk crystal in our DFT code, 2 runs (2 to 8 atoms): 20 to 26 s each on 16 vCPUs (Intel Xeon).", "r²SCAN+rVV10 relaxation of a slab in our DFT code, 3 runs (36 to 84 atoms): 22 to 135 s each on 16 vCPUs (AMD EPYC, Intel Xeon).", "r²SCAN+rVV10 single point of a slab in our DFT code, 3 runs (36 to 84 atoms): 33 to 106 s each on 16 vCPUs (AMD EPYC, Intel Xeon).", "HSE06 band edges of ZnTe, at listed points and over the zone, in our DFT code (2 atoms): 11 s on 16 vCPUs (Intel Xeon).", "HSE06 band edges of SnS, at listed points and over the zone, in our DFT code (8 atoms): 13 s on 16 vCPUs (AMD EPYC)."]}